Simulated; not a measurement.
{"series": "Reactions of Rh(acac)3 in the gas: abstraction at C–H", "what_changes": "the other molecule", "about": "These values are gathered from the members' own records, and the series may have further members that aren't given here. A pair of members is compared in the methods that have both. The methods disagree on it if two put it in opposite orders, each by more than any stated margin, and it's otherwise too close to tell if one is within that margin. Signs are counted likewise. A percentage is null where the mean size is within the margin. Agreement between methods doesn't show that they're right.", "quantities": [{"quantity": "the reaction's enthalpy at 298 K, in kJ/mol", "methods_and_checks": ["Single points in def2-TZVPD in PySCF, on ωB97X-D3(BJ) structures (or in a few cases ωB97X-V's) that the learned potential OrbMol-v2 proposed, with harmonic thermal terms. Each is one reaction of free molecules in the gas, which was listed by rule, and the pair may react faster in another way. Against measurements on small molecules, ωB97M-V missed three of our five marks. Its reaction enthalpies are off by 7 kJ/mol on average (8%) in 27 cases with no transition metal, which passed, and by 20 (24%) in 14 with one, which missed. Its 16 rates of abstraction are off threefold on average, which passed. Its 12 other rates are off twentyfold, and their changes between like cases by 106%, which missed. The worst are its only two of transition metals: Ti(NMe2)4 with NH3 is ten million times too slow, for no known reason, and Fe(CO)4 with H2, which changes spin, 20,000 times too fast. Its 20 activation energies are off by 7 kJ/mol (42%), which missed. In that order CCSD(T), which lacks that Ti case, is off by 6%, 16%, elevenfold, eightfold and 21%. Four more cases have no calculated rate. Nearly all the rates are of silanes and germanes, and none is of Mo, W, Ru, Rh or Ir, nor of an exchange between centres, a silylation, an addition to an oxo or a transfer of O."], "members": [{"member": "Rh(acac)3 + CH3 → Rh(CH3C(O)CHC(CH2)O)(acac)2 + CH4 (acac is acetylacetonate, C5H7O2)", "ωB97M-V": -41.6, "PW6B95-D3(BJ)": -50.2, "PBE0-D3(BJ)": -45.6, "r²SCAN-D4": -48.8}, {"member": "Rh(acac)3 + H → Rh(CH3C(O)CHC(CH2)O)(acac)2 + H2 (acac is acetylacetonate, C5H7O2)", "ωB97M-V": -34.0, "PW6B95-D3(BJ)": -41.9, "PBE0-D3(BJ)": -34.5, "r²SCAN-D4": -57.6}, {"member": "Rh(acac)3 + OH → Rh(CH3C(O)CHC(CH2)O)(acac)2 + H2O (acac is acetylacetonate, C5H7O2)", "note": "Its own record has doubts.", "ωB97M-V": -92.5, "PW6B95-D3(BJ)": -97.3, "PBE0-D3(BJ)": -97.4, "r²SCAN-D4": -107.2}], "agreement": {"margin": 4.0, "all methods": {"on_each_member's_sign": {"agree": 3, "disagree": 0}, "on_each_pair's_order": {"agree": 2, "disagree": 1}}, "PW6B95-D3(BJ) against ωB97M-V": {"on_each_member's_sign": {"agree": 3, "disagree": 0}, "on_each_pair's_order": {"agree": 3, "disagree": 0}, "mean_difference": -7.1, "mean_absolute_difference_as_percent_of_the_mean_size": 12.7, "mean_absolute_difference_in_changes_between_members_as_percent_of_their_mean_size": 6.5}, "PBE0-D3(BJ) against ωB97M-V": {"on_each_member's_sign": {"agree": 3, "disagree": 0}, "on_each_pair's_order": {"agree": 3, "disagree": 0}, "mean_difference": -3.13, "mean_absolute_difference_as_percent_of_the_mean_size": 5.6, "mean_absolute_difference_in_changes_between_members_as_percent_of_their_mean_size": 7.5}, "r²SCAN-D4 against ωB97M-V": {"on_each_member's_sign": {"agree": 3, "disagree": 0}, "on_each_pair's_order": {"agree": 2, "disagree": 1}, "mean_difference": -15.2, "mean_absolute_difference_as_percent_of_the_mean_size": 27.1, "mean_absolute_difference_in_changes_between_members_as_percent_of_their_mean_size": 28.0}}}, {"quantity": "the enthalpy of the fastest path's highest saddle over the free reactants at 298 K, in kJ/mol", "methods_and_checks": ["Single points in def2-TZVPD in PySCF, on ωB97X-D3(BJ) structures (or in a few cases ωB97X-V's) that the learned potential OrbMol-v2 proposed, with harmonic thermal terms. Each is one reaction of free molecules in the gas, which was listed by rule, and the pair may react faster in another way. Against measurements on small molecules, ωB97M-V missed three of our five marks. Its reaction enthalpies are off by 7 kJ/mol on average (8%) in 27 cases with no transition metal, which passed, and by 20 (24%) in 14 with one, which missed. Its 16 rates of abstraction are off threefold on average, which passed. Its 12 other rates are off twentyfold, and their changes between like cases by 106%, which missed. The worst are its only two of transition metals: Ti(NMe2)4 with NH3 is ten million times too slow, for no known reason, and Fe(CO)4 with H2, which changes spin, 20,000 times too fast. Its 20 activation energies are off by 7 kJ/mol (42%), which missed. In that order CCSD(T), which lacks that Ti case, is off by 6%, 16%, elevenfold, eightfold and 21%. Four more cases have no calculated rate. Nearly all the rates are of silanes and germanes, and none is of Mo, W, Ru, Rh or Ir, nor of an exchange between centres, a silylation, an addition to an oxo or a transfer of O."], "members": [{"member": "Rh(acac)3 + CH3 → Rh(CH3C(O)CHC(CH2)O)(acac)2 + CH4 (acac is acetylacetonate, C5H7O2)", "ωB97M-V": 37.6, "PW6B95-D3(BJ)": 26.7, "PBE0-D3(BJ)": 21.6, "r²SCAN-D4": 20.1}, {"member": "Rh(acac)3 + H → Rh(CH3C(O)CHC(CH2)O)(acac)2 + H2 (acac is acetylacetonate, C5H7O2)", "ωB97M-V": 29.3, "PW6B95-D3(BJ)": 18.6, "PBE0-D3(BJ)": 14.6, "r²SCAN-D4": -3.8}, {"member": "Rh(acac)3 + OH → Rh(CH3C(O)CHC(CH2)O)(acac)2 + H2O (acac is acetylacetonate, C5H7O2)", "note": "Its own record has doubts.", "ωB97M-V": -9.2, "PW6B95-D3(BJ)": -18.1, "PBE0-D3(BJ)": -23.8, "r²SCAN-D4": -38.9}], "agreement": {"margin": 4.0, "all methods": {"on_each_member's_sign": {"agree": 2, "disagree": 0, "too_close_to_tell": 1}, "on_each_pair's_order": {"agree": 3, "disagree": 0}}, "PW6B95-D3(BJ) against ωB97M-V": {"on_each_member's_sign": {"agree": 3, "disagree": 0}, "on_each_pair's_order": {"agree": 3, "disagree": 0}, "mean_difference": -10.2, "mean_absolute_difference_as_percent_of_the_mean_size": 40.1, "mean_absolute_difference_in_changes_between_members_as_percent_of_their_mean_size": 4.3}, "PBE0-D3(BJ) against ωB97M-V": {"on_each_member's_sign": {"agree": 3, "disagree": 0}, "on_each_pair's_order": {"agree": 3, "disagree": 0}, "mean_difference": -15.1, "mean_absolute_difference_as_percent_of_the_mean_size": 59.5, "mean_absolute_difference_in_changes_between_members_as_percent_of_their_mean_size": 3.0}, "r²SCAN-D4 against ωB97M-V": {"on_each_member's_sign": {"agree": 2, "disagree": 0, "too_close_to_tell": 1}, "on_each_pair's_order": {"agree": 3, "disagree": 0}, "mean_difference": -26.8, "mean_absolute_difference_as_percent_of_the_mean_size": 105.5, "mean_absolute_difference_in_changes_between_members_as_percent_of_their_mean_size": 33.3}}}]}